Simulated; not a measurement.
{"material": "amorphous As₂₀Ge₁₀Se₅₇.₄S₁₂.₆", "family": "chalcogenide glasses", "design": {"Ge": 10, "As": 20, "Sb": 0, "Si": 0, "Ga": 0, "chalcogens": {"Se": 82, "S": 18}}, "nominal_atomic_percent": {"As": 20, "Ge": 10, "Se": 57.4, "S": 12.6}, "method": "One small cell of this glass, which a learned potential quenched from the melt. r²SCAN-D3 in the DFT code relaxed the atoms without spin, in a cell whose volume the potential had set, and HSE06 was run on the result. A gap lies between a cell's highest filled and lowest empty levels at Γ. The gap without tail states leaves about four orbitals per hundred atoms out of each band. The formation energy is from the elements' crystals, with no correction. The quench is many orders of magnitude faster than any real melt's, and the glass has no hydrogen or pores, so a deposited film may be denser or lighter. This composition may crystallise or unmix when it is really melted. In tests r²SCAN-D3 lowered the potential's resting cells by 20 to 75 meV/atom, so the potential's structures are approximate.", "check_against_measurements": "None of these values has been checked against measurements.", "atoms_in_the_cell": {"As": 16, "Ge": 8, "S": 10, "Se": 46}, "shows_crystalline_order": false, "formation_energy_ev_per_atom": -0.069, "r2scan_gap_ev": 1.259, "r2scan_gap_without_tail_states_ev": 1.836, "hse06_gap_ev": 1.813, "hse06_gap_without_tail_states_ev": 2.432, "relaxation": {"converged": true, "steps": 27, "energy_change_ev": -2.775, "largest_force_left_ev_per_angstrom": 0.051}, "structure_from_the_learned_potential": {"cubic_cell_side_angstrom": 13.524, "positions_angstrom": {"As": [[5.258, 5.812, 10.576], [4.618, 3.658, 3.671], [0.148, 7.639, 7.799], [11.757, 11.186, 4.131], [11.022, 10.167, 6.298], [6.912, 1.62, 1.842], [5.645, 13.052, 2.537], [1.322, 5.936, 3.599], [10.348, 11.461, 1.001], [8.477, 4.38, 13.161], [1.906, 4.292, 10.813], [7.165, 9.457, 10.841], [12.33, 0.89, 0.581], [12.58, 6.227, 10.924], [0.41, 1.089, 10.003], [3.378, 13.45, 8.796]], "Ge": [[6.283, 3.606, 6.892], [10.86, 2.255, 11.221], [3.904, 10.844, 10.912], [1.02, 10.304, 5.9], [5.413, 0.41, 5.768], [6.642, 12.412, 12.802], [12.03, 4.33, 4.24], [8.05, 3.959, 9.919]], "S": [[9.578, 2.074, 5.098], [6.87, 12.919, 4.434], [0.324, 4.92, 12.281], [8.852, 5.558, 11.266], [3.646, 8.434, 3.252], [4.462, 12.497, 12.306], [10.144, 10.214, 2.914], [8.006, 7.753, 0.833], [5.144, 2.978, 1.547], [8.969, 1.937, 10.06]], "Se": [[11.982, 7.576, 12.85], [2.34, 7.238, 1.859], [10.555, 0.036, 7.594], [7.034, 11.432, 1.408], [2.21, 8.523, 6.887], [5.807, 3.493, 10.538], [12.684, 10.792, 0.527], [11.499, 1.122, 5.714], [8.358, 8.681, 8.882], [10.054, 3.38, 3.357], [9.125, 5.945, 1.391], [0.155, 2.607, 4.054], [11.47, 0.067, 11.998], [6.032, 6.897, 0.208], [1.605, 1.265, 7.902], [10.576, 0.105, 2.027], [2.044, 11.672, 9.69], [4.084, 6.21, 8.457], [12.557, 6.181, 2.893], [13.437, 9.46, 3.981], [12.918, 11.045, 7.497], [2.095, 1.985, 11.521], [3.976, 4.191, 7.273], [0.859, 7.644, 10.1], [0.474, 5.313, 7.137], [6.841, 3.718, 4.578], [8.195, 11.609, 11.203], [8.054, 4.905, 7.761], [7.178, 1.183, 13.035], [4.107, 12.038, 6.746], [1.559, 3.758, 2.549], [3.25, 8.86, 12.042], [10.654, 9.218, 11.851], [5.502, 10.251, 9.286], [2.336, 12.124, 5.13], [3.719, 1.55, 4.548], [6.533, 1.359, 7.609], [10.601, 8.64, 9.543], [9.306, 11.85, 6.63], [11.748, 4.968, 6.523], [10.71, 3.474, 13.253], [12.44, 2.953, 9.582], [3.575, 5.331, 12.228], [0.411, 12.641, 1.119], [4.487, 7.106, 4.625], [5.003, 9.024, 0.072]]}}, "structure_relaxed_by_dft": {"cubic_cell_side_angstrom": 13.524, "positions_angstrom": {"As": [[5.225, 5.761, 10.638], [4.879, 4.224, 3.781], [0.092, 7.456, 7.588], [11.652, 11.203, 4.322], [10.877, 10.253, 6.485], [6.82, 1.689, 2.08], [5.416, 13.134, 2.578], [1.651, 5.303, 3.138], [10.3, 11.134, 1.152], [8.566, 4.432, 13.162], [1.743, 4.294, 10.629], [6.985, 9.785, 10.918], [12.215, 0.862, 0.883], [12.507, 6.194, 10.9], [0.254, 1.1, 9.885], [3.172, 0.175, 8.778]], "Ge": [[6.379, 3.382, 6.917], [10.939, 2.318, 11.401], [3.821, 11.061, 10.898], [0.924, 10.246, 6.049], [5.335, 0.281, 5.782], [6.699, 12.6, 12.891], [12.19, 4.163, 4.012], [7.966, 3.87, 10.047]], "S": [[9.672, 2.142, 5.03], [6.636, 12.635, 4.434], [0.232, 4.831, 12.232], [8.675, 5.603, 11.248], [3.689, 7.63, 3.584], [4.545, 12.727, 12.208], [10.019, 10.166, 3.186], [8.078, 8.006, 13.466], [5.381, 3.416, 1.676], [8.933, 1.904, 10.495]], "Se": [[11.91, 7.622, 12.753], [2.729, 6.914, 1.715], [10.606, 0.325, 7.649], [6.922, 11.538, 1.46], [2.194, 8.51, 7.017], [5.727, 3.439, 10.608], [12.687, 10.776, 0.632], [11.487, 0.873, 5.587], [8.175, 8.47, 9.304], [10.238, 3.095, 3.128], [8.815, 6.375, 1.154], [0.422, 2.487, 3.994], [11.706, 0.185, 12.115], [5.862, 7.539, 0.435], [1.388, 1.321, 7.713], [10.334, 13.401, 1.955], [1.879, 11.96, 9.877], [4.442, 6.152, 8.334], [12.857, 5.942, 2.664], [13.322, 9.418, 4.176], [12.847, 10.985, 7.66], [1.979, 1.986, 11.375], [4.114, 4.08, 7.342], [0.798, 7.435, 9.901], [0.548, 5.19, 6.874], [7.051, 3.772, 4.686], [8.243, 11.816, 11.266], [8.159, 4.639, 7.837], [7.221, 1.349, 13.246], [3.852, 12.083, 6.905], [1.581, 3.143, 2.045], [3.03, 9.136, 11.997], [11.363, 9.551, 11.494], [5.4, 10.469, 9.226], [2.232, 12.065, 5.202], [3.839, 1.593, 4.726], [6.606, 1.089, 7.601], [10.494, 8.978, 9.433], [9.303, 11.958, 7.17], [11.844, 4.637, 6.34], [10.921, 3.856, 13.228], [12.269, 2.956, 9.513], [3.323, 5.396, 12.033], [0.28, 12.673, 1.417], [5.622, 6.585, 3.833], [4.522, 9.399, 0.305]]}}, "run_times": ["a learned potential's quench at 0.5 K/ps in LAMMPS, 4 melts to a run, 4 runs (399 to 401 atoms): 5,159 to 6,015 s each on 4 vCPUs (AMD EPYC).", "a learned potential's quench of 6 small cells in LAMMPS (80 atoms): 203 s on 4 vCPUs (AMD EPYC).", "r²SCAN-D3 relaxation, 6 runs (79 to 80 atoms): 315 to 460 s each on 16 vCPUs (AMD EPYC, Intel Xeon).", "r²SCAN-D3 single point, 6 runs (79 to 80 atoms): 9 to 42 s each on 16 vCPUs (AMD EPYC, Intel Xeon).", "HSE06 single point, 6 runs (79 to 80 atoms): 27 to 104 s each on 16 vCPUs (AMD EPYC, Intel Xeon)."]}